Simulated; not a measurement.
{"title": "Ordered monolayers of R–COOH (R = dodecyl) on bare ZrN(100)", "method": "Plane-wave PAW DFT in VASP 6.6.1, at 0 K with no vibrations. rev-vdW-DF2 relaxed the structures, and r²SCAN+rVV10, optB88-vdW and BEEF-vdW are single points on those. The three vdW-DFs use VASP's recommended PAW datasets at 500 eV, and r²SCAN+rVV10 harder ones at 600 eV. The single points have real-space projectors, a dipole correction and on a metal a finer mesh of k-points than the relaxations. Smearing is Gaussian, of 0.15 eV on a metal and otherwise 0.03, and energies are extrapolated to none. At each density, rigid molecules with extended chains were packed from random starts, the learned potential PET-MAD-S with D3 relaxed and varied the best of those, and DFT relaxed the lowest few. The free molecule is the lowest of up to four conformers, with its chain extended.", "known_errors": "This kind of calculation missed our marks against measured monolayers, each of which was compared at its measured density, or else at the one with the lowest energy per molecule. For 33 layers the change of work function was off by 0.5 to 0.6 eV (69 to 87%, by the functional), mostly too negative, which is about as poor as guessing one value. Only 8 of those were measured from a clean face, and there rev-vdW-DF2 was off by 0.4 eV (56%). The tilts of 22 were off by 23° (109%), mostly too large. The thicknesses of 13 were off by 18%, and the densities of 18 by 19%, both mostly too small. The energies are unchecked. A second, harder search of 55 random layers found a packing over 0.1 eV lower for 3 of them, by up to 0.3 eV (16%). It moved their changes of work function, which depend strongly on the packing, by about 0.14 eV (12%) on average, and by up to 1.6 eV. Finer k-points moved 16 layers' energies by at most 0.02 eV (0.3% on average). The layer is a perfect crystal with at most three molecules in its cell, on a flat face. So small a cell can space the heads unevenly, which overstates a layer's crowding. A real layer has disordered chains, domains and pinholes, and may rebuild the face, as thiolates do on Cu, Ag and Au by binding adatoms. The search started from the stated form of the head, with acidic protons free to move, so another form may be lower. No barrier to forming the layer, or to its falling apart, was calculated. The energies leave out the entropy that a gas loses on binding, and any solvent, so they don't by themselves say which density forms. ", "face": {"name": "bare ZrN(100)", "made": "The slab was cut from the bulk crystal, with 4 atomic layers. The lowest 2 are held at the bulk's places. It keeps the lattice constants of r²SCAN+rVV10, and was relaxed again in each layer's own cell.", "known_error": "This slab is thin: with four more planes, one layer's change of work function went from 0.13 to 0.28 eV, and the energy moved by at most 0.05 eV (4%)."}, "molecule": {"formula": "C₁₃H₂₆O₂", "smiles": "OC(=O)CCCCCCCCCCCC", "R": "dodecyl"}, "equation": "R–COOH → RCOO* + ½ H₂", "notation": "* marks what is on the face, and a negative energy is downhill from the clean face and the gas. A tilt is from the face's normal, and the thickness runs from the clean face's highest atom to each molecule's highest, both other than H, and is averaged over the cell's molecules. The change of work function is that of the vacuum level over the face, against that under the slab.", "layers": [{"molecules_per_nm²": 4.77, "area_per_molecule_Å²": 21.0, "molecules_in_the_cell": 1, "k_points": "9×9", "energy_of_the_equation_per_molecule_eV": {"rev-vdW-DF2": -3.83, "r²SCAN+rVV10": -4.08, "optB88-vdW": -4.43, "BEEF-vdW": -3.54}, "energy_per_area_in_rev-vdW-DF2_eV_per_nm²": -18.3, "change_of_work_function_eV": {"rev-vdW-DF2": 0.14, "r²SCAN+rVV10": 0.26, "optB88-vdW": 0.19, "BEEF-vdW": 0.24}, "work_function_of_the_clean_slab_eV": {"rev-vdW-DF2": 2.73, "r²SCAN+rVV10": 2.28, "optB88-vdW": 2.71, "BEEF-vdW": 2.72}, "tilt_of_each_tail_degrees": [29], "thickness_Å": 16.1, "gauche_bonds_within_the_cell's_tails": 0, "each_molecule's_bonds_to_the_face_Å": ["O–Zr 2.19, O–Zr 2.21"], "packings_relaxed_with_the_potential": 61, "DFT's_other_packings_above_it_eV_per_molecule": [0.0, 0.02]}, {"molecules_per_nm²": 3.82, "area_per_molecule_Å²": 26.2, "molecules_in_the_cell": 2, "k_points": "6×6", "energy_of_the_equation_per_molecule_eV": {"rev-vdW-DF2": -3.86, "r²SCAN+rVV10": -4.11, "optB88-vdW": -4.45, "BEEF-vdW": -3.62}, "energy_per_area_in_rev-vdW-DF2_eV_per_nm²": -14.7, "change_of_work_function_eV": {"rev-vdW-DF2": 0.14, "r²SCAN+rVV10": 0.24, "optB88-vdW": 0.2, "BEEF-vdW": 0.24}, "work_function_of_the_clean_slab_eV": {"rev-vdW-DF2": 2.73, "r²SCAN+rVV10": 2.29, "optB88-vdW": 2.7, "BEEF-vdW": 2.7}, "tilt_of_each_tail_degrees": [47, 47], "thickness_Å": 13.3, "gauche_bonds_within_the_cell's_tails": 0, "each_molecule's_bonds_to_the_face_Å": ["O–Zr 2.20, O–Zr 2.22", "O–Zr 2.18, O–Zr 2.25"], "packings_relaxed_with_the_potential": 80, "DFT's_other_packings_above_it_eV_per_molecule": [0.04, 0.08]}, {"molecules_per_nm²": 3.18, "area_per_molecule_Å²": 31.4, "molecules_in_the_cell": 1, "k_points": "6×10", "energy_of_the_equation_per_molecule_eV": {"rev-vdW-DF2": -3.78, "r²SCAN+rVV10": -4.01, "optB88-vdW": -4.35, "BEEF-vdW": -3.63}, "energy_per_area_in_rev-vdW-DF2_eV_per_nm²": -12.0, "change_of_work_function_eV": {"rev-vdW-DF2": 0.08, "r²SCAN+rVV10": 0.19, "optB88-vdW": 0.14, "BEEF-vdW": 0.15}, "work_function_of_the_clean_slab_eV": {"rev-vdW-DF2": 2.73, "r²SCAN+rVV10": 2.28, "optB88-vdW": 2.7, "BEEF-vdW": 2.71}, "tilt_of_each_tail_degrees": [53], "thickness_Å": 12.0, "gauche_bonds_within_the_cell's_tails": 0, "each_molecule's_bonds_to_the_face_Å": ["O–Zr 2.21, O–Zr 2.22"], "packings_relaxed_with_the_potential": 77, "DFT's_other_packings_above_it_eV_per_molecule": [0.04, 0.04]}], "between_the_densities": {"molecules_per_nm²_with_the_lowest_energy_per_molecule": {"rev-vdW-DF2": 3.82, "r²SCAN+rVV10": 3.82, "optB88-vdW": 3.82, "BEEF-vdW": 3.18}, "one_density_is_within_0.05_eV_of_the_lowest_in_every_method": true, "energy_of_each_added_molecule_eV": {"from 3.18 to 3.82 per nm²": {"rev-vdW-DF2": -4.2, "r²SCAN+rVV10": -4.6, "optB88-vdW": -5.0, "BEEF-vdW": -3.6}, "from 3.82 to 4.77 per nm²": {"rev-vdW-DF2": -3.7, "r²SCAN+rVV10": -4.0, "optB88-vdW": -4.4, "BEEF-vdW": -3.2}}, "note": "An added molecule's energy is a small difference between two layers, which magnifies their errors several times."}, "structure_of_one_layer": {"molecules_per_nm²": 4.77, "cell_Å": [[4.488, 0.898, 0.0], [-0.898, 4.488, 0.0], [0.0, 0.0, 42.0]], "atoms_Å": ["Zr -0.45 2.24 1.00 held", "N 1.80 2.69 1.00 held", "Zr 1.80 2.69 3.29 held", "N -0.45 2.24 3.29 held", "Zr -0.45 2.25 5.58", "N 1.79 2.69 5.65", "Zr 1.80 2.69 7.91", "N 2.27 0.43 7.83", "Zr 2.24 0.45 1.00 held", "N 0.00 0.00 1.00 held", "Zr 0.00 0.00 3.29 held", "N 2.24 0.45 3.29 held", "Zr 2.25 0.45 5.57", "N 0.00 0.00 5.65", "Zr 0.00 0.00 7.92", "N -0.48 2.26 7.84", "O 3.79 5.85 10.05", "C 4.21 6.92 10.61", "O 5.02 7.74 10.07", "C 3.62 7.25 11.96", "C 4.40 8.22 12.84", "C 3.61 8.56 14.11", "C 4.33 9.49 15.08", "C 3.50 9.80 16.32", "C 4.19 10.73 17.32", "C 3.32 11.02 18.55", "C 3.99 11.94 19.57", "C 3.11 12.23 20.79", "C 3.77 13.14 21.83", "C 2.88 13.41 23.04", "C 3.55 14.30 24.09", "H 2.63 7.68 11.71", "H 3.41 6.30 12.49", "H 5.38 7.79 13.11", "H 4.61 9.14 12.27", "H 3.36 7.62 14.64", "H 2.64 9.00 13.83", "H 4.59 10.44 14.56", "H 5.30 9.04 15.38", "H 2.53 10.25 16.01", "H 3.24 8.85 16.83", "H 4.46 11.68 16.83", "H 5.14 10.27 17.65", "H 3.05 10.07 19.04", "H 2.37 11.48 18.22", "H 4.94 11.49 19.91", "H 4.27 12.90 19.09", "H 2.82 11.27 21.27", "H 2.16 12.69 20.45", "H 4.72 12.68 22.16", "H 4.05 14.10 21.35", "H 1.94 13.89 22.70", "H 2.58 12.45 23.50", "H 2.88 14.49 24.94", "H 3.83 15.27 23.66", "H 4.46 13.83 24.48"]}, "run_times": ["rev-vdW-DF2 relaxation of a molecule in VASP, with the learned potential PET-MAD-S choosing the steps, 2 runs (41 atoms): 335 to 336 s each on 32 vCPUs (AMD EPYC).", "single points of a molecule in VASP, in rev-vdW-DF2, optB88-vdW, BEEF-vdW (41 atoms): 373 s on 32 vCPUs (AMD EPYC).", "single points of a molecule in VASP, in r²SCAN+rVV10 (41 atoms): 443 s on 32 vCPUs (AMD EPYC).", "rev-vdW-DF2 relaxation of a molecule in VASP, with the learned potential PET-MAD-S choosing the steps (2 atoms): 160 s on 8 vCPUs (AMD EPYC).", "single points of a molecule in VASP, in rev-vdW-DF2, optB88-vdW, BEEF-vdW (2 atoms): 206 s on 8 vCPUs (AMD EPYC).", "single points of a molecule in VASP, in r²SCAN+rVV10 (2 atoms): 183 s on 8 vCPUs (AMD EPYC).", "search over packings with the learned potential PET-MAD-S and D3, 2 runs (56 to 64 atoms): 204 to 422 s each on 16 vCPUs (AMD EPYC).", "rev-vdW-DF2 relaxation in VASP, with the learned potential PET-MAD-S choosing the steps, 9 runs (56 to 120 atoms): 865 to 2,507 s each on 32 vCPUs (AMD EPYC, Intel Xeon).", "rev-vdW-DF2 relaxation in VASP, with the learned potential PET-MAD-S choosing the steps, 7 runs (16 to 40 atoms): 472 to 2,004 s each on 16 vCPUs (AMD EPYC, Intel Xeon).", "single points in VASP, in rev-vdW-DF2, optB88-vdW, BEEF-vdW, 4 runs (56 to 120 atoms): 1,508 to 4,272 s each on 32 vCPUs (AMD EPYC, Intel Xeon).", "single points in VASP, in r²SCAN+rVV10, 6 runs (16 to 120 atoms): 1,431 to 6,368 s each on 32 vCPUs (AMD EPYC, Intel Xeon).", "single points in VASP, in rev-vdW-DF2, with spin, 3 runs (56 to 120 atoms): 602 to 1,104 s each on 32 vCPUs (AMD EPYC, Intel Xeon).", "single points in VASP, in rev-vdW-DF2, optB88-vdW, BEEF-vdW, 4 runs (16 to 40 atoms): 1,317 to 4,336 s each on 16 vCPUs (AMD EPYC, Intel Xeon).", "search over packings with the learned potential PET-MAD-S and D3 (120 atoms): 903 s on 32 vCPUs (AMD EPYC)."]}